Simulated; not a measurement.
{"material": "Fd-3m C(111) on P-3m1 CaCd₂As₂(0001)", "family": "junctions of semiconductors and insulators", "design": {"substrate": "CaCd2As2", "film": "C", "fit": 1}, "method": "One abrupt interface between two stoichiometric slabs in vacuum, at 0 K, with the film strained to the substrate. Indices are on the axes of each space group's standard setting. Each crystal was relaxed beforehand in r²SCAN+rVV10 in VASP. The learned potential PET-MAD ranked its faces and endings, and with D3 chose the arrangement, and but for magnetic metals and some other magnets set the film's thinning and inner displacements and each slab's far face, which DFT holds as they are. r²SCAN+rVV10 in our DFT code (PAW, 480 eV, dipole correction) relaxed up to 6 Å on each side of the interface, and the same atoms of each slab alone, for up to three pairs of endings. The values are those of the pair with the highest work of separation less the cost of its two cuts, which is the potential's less what the bare slabs gain in DFT. A bare slab of diamond, Si, Ge or SiC is then run again, as a single point, from parallel spins on its atoms that lack a fourth neighbour. If that lowers it by over 0.02 J/m², the joined cell is run from the same start. A cell that spin lowers by over 0.005 J/m², and leaves with a force of over 0.3 eV/Å, is relaxed again with it, and each cell's lowest state counts. That is done for the first pair of endings, and for any other that trails it by less than the first's bare slabs gain plus 0.15 J/m², and their ranking then counts each joined cell's gain too. Band edges are those of the unstrained bulk crystals in HSE06, plus any spin–orbit shift, lined up by the atoms' potentials in each slab's middle, and followed to the interface along any field there. The spin–orbit shifts of CaCd₂As₂ are from r²SCAN in VASP.", "check_against_measurements": {"summary": "The valence offsets were compared with published measurements on 103 pairs, whatever face was measured, and the conduction offsets on 40, many of them derived from measured gaps. They were 0.91 and 0.93 eV off (root mean square). Half of the valence offsets were within 0.38 eV, but 19 missed by over 1 eV, and the worst by 3.9 eV. Sorted afterwards, those with a face that is said to be made neutral by a partly filled plane, or with a warning of a field, did no better than predicting no change, and those with a gap of over 6 eV were about 1.2 eV off. The work and the dipole are unchecked. About a fifth of the library was added after this comparison: most of its magnets, ordered alloys and semimetals, every crystal of over 24 atoms, and those with Pr, Nd or a noble gas.", "properties": {"valence offset": {"bar": "missed, with a mean error in a change of 0.92 eV, against a bar of 0.35 and 1.76 for predicting no change", "least_change_taken_as_resolved": "0.95 eV"}, "conduction offset": {"bar": "missed, with a mean error in a change of 0.70 eV, against a bar of 0.35 and 1.42 for predicting no change", "least_change_taken_as_resolved": "0.95 eV"}}}, "known_limit": "Our DFT code often warns that a k-mesh, which is shifted off Γ, lacks the crystal's symmetry. For 107 bulk crystals with that warning, the HSE06 gaps were within 0.1 eV of VASP's. Its effect on the slabs is untested.", "warnings": ["Nothing tests how far the two crystals would react in time, or whether this interface could be grown. Other faces, endings or oxygen contents can give very different values."], "caution": "Some of these results are doubtful; see the notes after them.", "substrate": {"formula": "CaCd2As2", "space_group": "P-3m1", "lattice_lengths_A": [4.398, 4.398, 7.155], "face": "(0001)", "cells_in_the_ending": 1, "outer_planes_before_relaxing": "Cd, As at 0.9 Å, Ca at 2.6 Å", "on_the_relaxed_bare_face": "each element's outermost atom lies at a depth of 0.0 Å for Cd, 0.6 Å for As and 2.4 Å for Ca", "hse06_gap_eV": 0.91, "r2scan_rvv10_gap_without_spin_orbit_coupling_eV": 0.77, "spin_orbit_coupling_included": true, "bare_ionisation_energy_eV": 4.22, "bare_electron_affinity_eV": 3.32}, "film": {"formula": "C", "space_group": "Fd-3m", "lattice_lengths_A": [3.559, 3.559, 3.559], "face": "(111)", "cells_in_the_ending": 1, "outer_planes_before_relaxing": "C, C at 0.5 Å, C at 2.1 Å, C at 2.6 Å", "note": "The lattice lengths are the unstrained crystal's, and the bare levels the strained film's.", "hse06_gap_eV": 5.3, "r2scan_rvv10_gap_without_spin_orbit_coupling_eV": 4.34, "spin_orbit_coupling_included": false, "bare_ionisation_energy_eV": 6.52, "bare_electron_affinity_eV": 1.22}, "fit": "3 cells of C(111) on 1 of CaCd₂As₂(0001), with [11-2] along [11-20], in 16.7 Å² and 65 atoms; the film is strained by +0.9% and +0.9% in the plane and +0.0% along its normal", "values": {"valence_offset_eV": -0.22, "conduction_offset_eV": 4.18, "work_of_separation_J_per_m2": null, "shortest_distance_across_A": 2.18, "interface_dipole_eV": 2.08, "alignment": "straddling (type I), with the lower conduction edge in CaCd₂As₂ and the higher valence edge in CaCd₂As₂"}, "standard_errors": {}, "definitions": {"valence_offset_eV": "The film's valence edge less the substrate's.", "conduction_offset_eV": "The film's conduction edge less the substrate's.", "work_of_separation_J_per_m2": "The energy to part the interface into two relaxed slabs, with the film still strained.", "shortest_distance_across_A": "The shortest distance between an atom of the substrate and one of the film.", "interface_dipole_eV": "How far joining raises the film's levels against the substrate's, from where a common vacuum level puts them."}, "search": ["CaCd₂As₂ ends, before relaxing and in one cell of its face, in Cd, As at 0.9 Å, Ca at 2.6 Å", "C ends, before relaxing and in one cell of its face, in C, C at 0.5 Å, C at 2.1 Å, C at 2.6 Å", "the far face of C, away from the interface, is capped with hydrogen, which the count of atoms includes"], "other_endings": [], "bonding": "shortest distance across 2.18 Å (C–As, the film's atom first); contacts within 1.17 times their covalent radii and 0.7 Å of both atoms' shortest: C–As 6.0 per nm² at 2.18 Å, C–Cd 6.0 per nm² at 2.18 Å", "structure": {"cell_A": [[4.398, 0.0, 0.0], [-2.199, 3.808, 0.0], [0.0, 0.0, 56.0]], "symbols": "Cd As Ca As Cd Cd As Ca As Cd Cd As Ca As Cd Cd As Ca As Cd C C C C C C C C C C C C C C H C C C C C C C C C C C C C C H C C C C C C C C C C C C C C H", "substrate_atoms": 20, "positions_from_the_learned_potential_A": [[2.2, 1.27, 7.16], [-0.0, 2.54, 7.73], [0.0, 0.0, 9.54], [2.2, 1.27, 11.22], [0.0, 2.54, 12.13], [2.2, 1.27, 14.04], [0.0, 2.54, 14.97], [0.0, 0.0, 16.66], [2.2, 1.27, 18.35], [0.0, 2.54, 19.28], [2.2, 1.27, 21.19], [0.0, 2.54, 22.13], [0.0, 0.0, 23.81], [2.2, 1.27, 25.5], [0.0, 2.54, 26.44], [2.2, 1.27, 28.34], [-0.0, 2.54, 29.29], [2.19, 3.81, 30.9], [2.2, 1.27, 32.85], [-0.0, 2.53, 32.78], [-0.73, 1.26, 47.74], [2.2, 3.8, 47.26], [-2.2, 3.81, 45.71], [0.74, 1.27, 45.2], [0.74, 1.26, 43.67], [3.67, 1.26, 43.15], [3.67, 1.26, 41.61], [2.2, 3.8, 41.1], [2.2, 3.8, 39.56], [0.74, 1.26, 39.04], [0.73, 1.26, 37.5], [3.66, 1.26, 37.0], [-0.72, 1.26, 35.4], [2.2, 3.8, 35.0], [-0.73, 1.26, 48.84], [1.47, 2.53, 47.74], [2.2, 1.26, 47.26], [2.2, 1.27, 45.71], [-1.46, 2.54, 45.2], [2.93, 2.53, 43.67], [1.47, 2.53, 43.15], [1.47, 2.53, 41.61], [2.2, 1.26, 41.1], [2.2, 1.26, 39.56], [2.93, 2.53, 39.04], [-1.46, 2.54, 37.5], [1.47, 2.53, 37.0], [1.46, 2.55, 35.4], [2.2, 1.26, 34.93], [1.47, 2.53, 48.84], [-0.73, 3.8, 47.74], [0.0, 2.53, 47.26], [0.0, 2.54, 45.71], [0.74, 3.81, 45.2], [0.74, 3.8, 43.67], [-0.73, 3.8, 43.15], [-0.73, 3.8, 41.61], [0.0, 2.53, 41.1], [0.0, 2.53, 39.56], [0.74, 3.8, 39.04], [0.74, 3.8, 37.5], [1.47, 0.0, 37.0], [-0.74, 3.79, 35.4], [0.0, 2.53, 34.98], [-0.73, 3.8, 48.84]], "relaxed_positions_A": [[2.2, 1.27, 7.16], [-0.0, 2.54, 7.73], [0.0, 0.0, 9.54], [2.2, 1.27, 11.22], [0.0, 2.54, 12.13], [2.2, 1.27, 14.04], [0.0, 2.54, 14.97], [0.0, 0.0, 16.66], [2.2, 1.27, 18.35], [0.0, 2.54, 19.28], [2.2, 1.27, 21.19], [0.0, 2.54, 22.13], [0.0, 0.0, 23.81], [2.2, 1.27, 25.5], [0.0, 2.54, 26.44], [2.2, 1.27, 28.34], [0.0, 2.54, 29.27], [2.19, 3.81, 30.94], [2.2, 1.27, 32.88], [-0.0, 2.54, 32.9], [-0.73, 1.27, 47.86], [2.2, 3.81, 47.38], [-2.2, 3.81, 45.84], [0.73, 1.27, 45.33], [0.73, 1.27, 43.79], [3.66, 1.27, 43.28], [3.66, 1.27, 41.74], [2.2, 3.81, 41.22], [2.2, 3.81, 39.68], [0.73, 1.27, 39.17], [0.73, 1.27, 37.62], [3.66, 1.27, 37.12], [-0.73, 1.27, 35.54], [2.2, 3.81, 35.18], [-0.73, 1.27, 48.96], [1.47, 2.54, 47.86], [2.2, 1.27, 47.38], [2.2, 1.27, 45.84], [-1.47, 2.54, 45.33], [2.93, 2.54, 43.79], [1.47, 2.54, 43.28], [1.47, 2.54, 41.74], [2.2, 1.27, 41.22], [2.2, 1.27, 39.68], [2.93, 2.54, 39.17], [-1.47, 2.54, 37.62], [1.47, 2.53, 37.12], [1.46, 2.54, 35.53], [2.2, 1.27, 35.06], [1.47, 2.54, 48.96], [-0.73, 3.81, 47.86], [-0.0, 2.54, 47.38], [-0.0, 2.54, 45.84], [0.73, 3.81, 45.33], [0.73, 3.81, 43.79], [-0.73, 3.81, 43.28], [-0.73, 3.81, 41.74], [-0.0, 2.54, 41.22], [-0.0, 2.54, 39.68], [0.73, 3.81, 39.17], [0.73, 3.81, 37.62], [1.47, 0.0, 37.12], [-0.73, 3.8, 35.54], [-0.0, 2.54, 35.09], [-0.73, 3.8, 48.96]], "largest_force_eV_per_A": 0.06}, "spins_of_the_dangling_bonds": ["from a start with parallel spins, and in our DFT code's spheres, the 3 atoms with dangling bonds on C's joining face keep 0.37 to 0.38 µB when it's bare, and 0.02 to 0.32 µB in the joined cell", "spin on the dangling bonds of its joining face lowers C's bare slab by 1.23 J/m², once it's relaxed again", "starting the dangling bonds with spin lowers the joined cell by 0.36 J/m², once it's relaxed again"], "notes_on_the_results": {"warnings": ["Alone, the slab of C has states deep in its gap, as a face that isn't fully reconstructed does. Its bare levels, the dipole and the work may therefore be far from a real surface's, and so may the line-up where the crystals hardly bond.", "The dangling bonds' spins were started only in the collinear ways that the method names, on structures that were found without them. r²SCAN often favours magnetism too much, and the real face may have none."], "why_null": "Values of work_of_separation_J_per_m2 that aren't known to be sound are left out."}, "run_times": ["structure search with the learned potential PET-MAD and D3 (65 atoms): 268 s on 16 vCPUs (AMD EPYC).", "r²SCAN+rVV10 potentials and edges of a bulk crystal in our DFT code, 2 runs (2 to 5 atoms): 4 to 7 s each on 16 vCPUs (AMD EPYC).", "HSE06 band edges of a bulk crystal in our DFT code, 2 runs (2 to 5 atoms): 4 to 9 s each on 16 vCPUs (AMD EPYC).", "r²SCAN+rVV10 relaxation of a slab in our DFT code, 4 runs (20 to 65 atoms): 14 to 183 s each on 16 vCPUs (AMD EPYC, Intel Xeon).", "r²SCAN+rVV10 single point of a slab in our DFT code, 3 runs (20 to 65 atoms): 21 to 108 s each on 16 vCPUs (AMD EPYC, Intel Xeon).", "r²SCAN+rVV10 single point of a slab, from further starts of its spins, in our DFT code, 4 runs (45 to 65 atoms): 17 to 222 s each on 16 vCPUs (AMD EPYC, Intel Xeon).", "r²SCAN+rVV10 relaxation of a slab, from further starts of its spins, in our DFT code, 2 runs (45 to 65 atoms): 134 to 177 s each on 16 vCPUs (Intel Xeon).", "HSE06 band edges of CaCd₂As₂, at listed points and over the zone, in our DFT code (5 atoms): 16 s on 16 vCPUs (AMD EPYC).", "HSE06 band edges of C, at listed points and over the zone, in our DFT code (2 atoms): 6 s on 16 vCPUs (AMD EPYC)."]}